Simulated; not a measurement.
{"formula": "Ca2Pd3O8", "space_group": "R-3m", "property": "effective masses", "method": {"name": "r²SCAN without spin–orbit coupling or phonons, as the bare bands' conductivity masses, averaged over each edge's carriers at 300 K", "program": "The DFT code and BoltzTraP2 26.3.1"}, "notes": ["A carrier's mass is the harmonic mean over directions.", "The distance to the next band is the least at one k-point, among the states within 0.1 eV of the edge.", "Coordinates of k are in the reciprocal axes of the conventional cell.", "The remaining notes are on the crystal's structure and ground state.", "In our tests on compounds of Rh, Ir, Pd, Pt or Au with oxygen or a halogen, the gap in r²SCAN was typically 30 to 50% narrower than HSE06's, which may itself be too wide."], "caution": "Some of these results are doubtful; see the notes after them.", "values": {"electron_mass_mₑ": 1.7, "electron_masses_by_direction_mₑ": {"in the ab plane": 1.9, "along c": 1.5}, "electron_density_of_states_mass_mₑ": 6.0, "effective_density_of_conduction_states_at_300_K_per_cm3": 3.7e+20, "conduction_bottom_at": "near k = (0, 0.38, 0.07)", "distance_to_the_next_conduction_band_eV": 0.33, "hole_mass_mₑ": 5.3, "hole_masses_by_direction_mₑ": {"in the ab plane": 8.0, "along c": 3.2}, "hole_density_of_states_mass_mₑ": 5.4, "effective_density_of_valence_states_at_300_K_per_cm3": 3.1e+20, "valence_top_at": "Γ", "distance_to_the_next_valence_band_eV": 0.35}, "structure": {"cell": {"a": 6.118, "c": 15.475}, "sites": [["Ca", "6c", 0, 0, 0.3531], ["Pd", "9d", 0.5, 0, 0.5], ["O", "6c", 0, 0, 0.103], ["O", "18h", 0.1499, 0.8501, 0.2375]], "relaxed_in": "r²SCAN", "starting_structure": "a guess, made by putting other elements into another crystal's structure, and relaxing or resizing it with learned potentials"}, "ground_state": {"method": "r²SCAN", "program": "dft", "energy_above_hull_meV_per_atom": 0, "magnetic_order": "none"}, "notes_on_the_results": {"notes": ["The gap of these bands, 1.21 eV, is well under HSE06's with spin–orbit coupling, 2.79, so their edges may be other states than the real ones, or have other shapes.", "The remaining notes are on the crystal's structure and ground state.", "Learned potentials relaxed some other structures of this formula and put them higher, and DFT didn't calculate them, so one may still be lower."], "on_the_method": {"known_error": "We have no test on bands as narrow as its holes', whose masses depend strongly on the functional, and whose real carriers often hop as small polarons."}}, "run_times": {"this_property": ["r²SCAN single point with band energies, 2 runs (13 atoms, 4×4×4 k-mesh): 6 s (bands at 1 k-point) and 10 s (bands at 44 k-points) on 4 vCPUs (AMD EPYC).", "r²SCAN single point with band energies, 4 runs (13 atoms, 4×4×4 k-mesh): from 6 s (bands at 249 k-points) to 12 s (bands at 320 k-points) on 16 vCPUs (AMD EPYC), summing to 38 s.", "BoltzTraP2, band interpolation and Boltzmann transport (13 atoms, 5 bands, 519 irreducible k-points): 8 s on 4 vCPUs (AMD EPYC).", "Together these used 12 vCPU-minutes."]}}